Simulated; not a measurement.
{"formula": "K3TiF8", "space_group": "Cmcm", "property": "magnetic ordering temperature, exchange couplings and magnons", "method": {"name": "r²SCAN linear response, with a classical Monte Carlo", "program": "The DFT code and UppASD 6.0.2", "known_error": "Our tests had too few crystals with such spins to give its error."}, "notes": ["These values belong to the calculated collinear order, which may well not be the real one, and another order would have others.", "The spins are turned slightly, with all the electrons free to relax, and the energy is mapped on E = −Σ J e·e over pairs of unit vectors, so a positive J favours parallel spins.", "The response is on a k-mesh of 48 points, with 252 empty bands and a smearing of 0.05 eV.", "The Curie–Weiss temperature is much rougher than an ordering temperature, and can have the wrong sign where couplings compete.", "With the same couplings, quantum spins S would have mean-field and Curie–Weiss temperatures (S + 1)/S times as large as these classical ones.", "An element's sites are numbered as they come in the structure.", "The remaining notes are on the crystal's structure and ground state.", "Where the moments lie on non-metals, the gap in r²SCAN can be far narrower than a hybrid functional's.", "r²SCAN can choose the wrong magnetic order, or give one to a crystal that really has none."], "caution": "Some of these results are doubtful; see the notes after them.", "structure": {"cell": {"a": 7.954, "b": 15.336, "c": 6.689}, "sites": [["K", "4c", 0, 0.1897, 0.25], ["K", "8g", 0.2481, 0.4189, 0.25], ["Ti", "4c", 0, 0.6666, 0.25], ["F", "8f", 0, 0.0632, 0.5045], ["F", "8f", 0, 0.3374, 0.0316], ["F", "8g", 0.166, 0.753, 0.25], ["F", "8g", 0.1687, 0.5818, 0.25]], "relaxed_in": "r²SCAN", "starting_structure": "a guess, made by putting other elements into another crystal's structure, and relaxing or resizing it with learned potentials"}, "values": {"curie_temperature_K": null}, "ground_state": {"method": "r²SCAN", "program": "dft", "energy_above_hull_meV_per_atom": 24, "magnetic_order": "ferromagnetic", "kind_of_order_is_decided_in_this_method": false}, "notes_on_the_results": {"notes": ["None of the figures below is given as a value, since its spins lie on molecules or small clusters, whose atoms turn together, and the model takes each atom for a spin of its own.", "In this calculation it is an insulator. Its spins are F1 0.50 μB, with what they induce around them.", "The chief couplings in meV, each with the first atom's number of such neighbours: F1–F1 +366.3 (1 at 1.94 Å), −0.24 (1 at 3.28 Å), −0.33 (1 at 3.40 Å), +0.25 (2 at 3.87 Å).", "All of one atom's couplings add up to: F1 +366 meV. The model fades them out between 7 and 14 Å, and each sum is of the faded ones, though the chief couplings are given whole.", "This order isn't quite stable in the model, but cooling it in UppASD finds nothing that is lower by a thousandth of its energy.", "In a classical Monte Carlo (UppASD) it is disordered even at a twenty-fifth of the 1420 K of mean field, so no ordering temperature or magnons are given. Its couplings of over a twentieth of the strongest join the spins only into small groups. The Curie–Weiss temperature is +1420 K for these classical spins.", "The remaining notes are on the crystal's structure and ground state.", "The magnetic order is undecided, since the lowest states are too close to rank with confidence.", "The gap depends on the order: in r²SCAN and on the same k-points, another state, with opposed spins and no net moment, has a gap that is 0.16 eV wider."]}, "run_times": {"this_property": ["r²SCAN single point (24 atoms, 48 k-points, spin-polarised, light settings): 9 s on 16 vCPUs (Intel Xeon).", "r²SCAN single point with exchange couplings (24 atoms, 48 k-points, spin-polarised): 6.5 min on 16 vCPUs (Intel Xeon).", "UppASD, classical Heisenberg Monte Carlo temperature scan with the model's ground state and spin waves (4 spins and 212 couplings per cell, supercells of some thousands of spins): 8 s on 16 vCPUs (Intel Xeon).", "Together these used 1.8 vCPU-hours."]}}